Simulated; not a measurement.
{"formula": "Ti2MnCo3", "space_group": "P-3m1", "property": "magnetic ground state among collinear orders", "method": {"name": "r²SCAN", "program": "our DFT code", "known_error": "On metals of V to Ni other than oxides and halides in our tests, it told rightly whether a magnet has a net moment or is an antiferromagnet in 82 of 96, made strong magnets' net moments 14% too large on average, and gave moments to 13 of 22 that have no magnetic order. Its competing phases and elements may have used any of our builds. Put on one zero, their energies agreed within 0.13 meV per atom in nine of ten, but about one magnetic run in fifty ended in another state."}, "notes": ["The moments are spins alone, and a site's is that within a sphere whose radius is about 0.4 of its atom's shortest bond.", "A label such as Ti1 counts that element's sites, in the structure's order.", "The polarisation is averaged over about 0.1 eV.", "Moments that are too large can reverse the polarisation's sign, as they do in iron.", "In our tests r²SCAN made most magnetic metals' net moments too large, a few by over half. A weak moment can be several times too large, and even a large one may not be real."], "caution": "Some of these results are doubtful; see the notes after them.", "values": {"magnetic_order": "ferrimagnetic", "kind_of_order_is_decided_in_this_method": true, "net_moment_μB_per_formula_unit": 5.96, "magnetisation_T": 0.9, "site_moments_μB": {"Ti1": -0.38, "Ti2": -0.62, "Ti3": -0.4, "Mn": 3.45, "Co1": 1.39, "Co2": 1.48, "Co3": 1.34}, "spin_polarisation_at_fermi_level_percent": 66, "list_of_orders": [{"order": "parallel spins on Mn, Co1, Co2 and Co3 with Ti2 opposed", "energy_meV_per_magnetic_atom": 0}, {"order": "spins opposed in none of the Co2–Mn pairs at 2.52 Å, none at 2.56 Å, none of the Co3–Mn pairs at 2.58 Å and all of the Co3–Co3 pairs at 2.93 Å", "energy_meV_per_magnetic_atom": 32}, {"order": "spins opposed in all of the Co2–Mn pairs at 2.52 Å, none at 2.56 Å, none of the Co3–Mn pairs at 2.58 Å and none of the Co3–Co3 pairs at 2.93 Å", "energy_meV_per_magnetic_atom": 57}]}, "structure": {"cell": {"a": 4.171, "c": 10.197}, "sites": [["Ti", "1a", 0, 0, 0], ["Ti", "1b", 0, 0, 0.5], ["Ti", "2d", "1/3", "2/3", 0.1746], ["Mn", "2d", "1/3", "2/3", 0.6658], ["Co", "2c", 0, 0, 0.2492], ["Co", "2d", "1/3", "2/3", 0.4184], ["Co", "2d", "1/3", "2/3", 0.9185]], "relaxed_in": "r²SCAN", "starting_structure": "a guess, made by putting other elements into another crystal's structure, and relaxing or resizing it with learned potentials"}, "ground_state": {"method": "r²SCAN", "program": "our DFT code", "energy_above_hull_meV_per_atom": 0}, "repeats": [{"of": "relaxation and ground state", "report": ["It gave no result. It was stopped before it finished."], "run_times": {"this_calculation": ["VASP, r²SCAN single point (12 atoms, 36 k-points, spin-polarised, light settings): 7.6 min on 4 vCPUs (Intel Xeon).", "VASP, r²SCAN single point, 32 runs (spin-polarised): from 6.7 min (12 atoms, 243 k-points, light settings) to 4.1 h (24 atoms, 144 k-points, light settings) on 16 vCPUs, summing to 55 h.", "The learned potential PET-OMat, finite-difference Hessian to precondition DFT's relaxation (12 atoms): 10 s on 4 vCPUs (AMD EPYC).", "VASP, r²SCAN relaxation (12 atoms, 144 k-points, spin-polarised, 2 steps): 12 min on 16 vCPUs (AMD EPYC).", "VASP, r²SCAN single point, with its SCF unconverged, 4 runs (12 atoms, 243 k-points, spin-polarised, light settings): 73 min to 1.8 h each on 16 vCPUs (AMD EPYC), summing to 6.2 h.", "VASP, check of an input that wasn't run, unfinished, 2 runs: 1 to 2 s each on 16 vCPUs.", "Together these used 975 vCPU-hours."]}}], "notes_on_the_results": {"notes": ["By their coarse meshes of k-points, the list's energies can be several meV off.", "This is the lowest state found from 41 collinear starts. The list's distances and energies, per Mn or Co atom, are from rougher runs with fewer k-points, on the structure relaxed from parallel spins. With the two compared states relaxed and with the full k-points, the best other state whose large spins aren't parallel lies 30 meV per Mn or Co atom higher. The list leaves out further states, from +82 up."]}}